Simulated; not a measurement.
{"property": "nucleation of a metal on a surface: a small cluster, flat against heaped", "metal": "Ta", "atoms": 4, "substrate": "monolayer WSe₂", "series": ["Ta clusters on monolayer WSe₂, by the number of atoms", "Clusters of 4 atoms on monolayer WSe₂, by the metal", "Clusters of 4 Ta atoms, by the substrate"], "slab": "It's one free-standing layer. Its cell has 48 atoms.", "method": "Plane-wave PAW DFT, with a dipole correction, a 2×2 k-mesh and 0.03 eV of Gaussian smearing, from which the energies are extrapolated to none. r²SCAN+rVV10 (cutoff 450 eV) chose the structures. PBEsol (420 eV) and rev-vdW-DF2 (420 eV) relaxed those again wherever they give a value, with no wider search. Each of these has its own lattice constant. HSE06+D3(BJ) (420 eV) gives single points on r²SCAN+rVV10's structures. In the DFT code each final energy had a search for lower electronic states with collinear spins, which doesn't try every magnetic order. There is no spin–orbit, zero-point or thermal term, and no vibrations were calculated. The free atom is in each method's lowest state, which needn't be the real atom's.", "search": "The learned potentials PET-MAD-S v1.6.0 and PET-OMat-S v1.0.0 (with D3) and a third one relaxed 450 random, grown and altered starts, and any that split or came within 4.3 Å of its periodic image was dropped. r²SCAN+rVV10 at 450 eV on a 1×1 k-mesh shifted off Γ began to relax 16 of their low structures, and went on with 5, of which 3 had the full settings. A potential also chose some of the relaxations' steps, but every structure here ends on DFT's own forces (at most 0.06 eV/Å, or 0.08 in the other relaxed methods).", "definitions": "A cluster is heaped if an atom sits on top of others, or stands over 1.2 Å above one and clearly further from the slab, so an upright one counts. Any other is called flat, and can be tilted, puckered or even three-dimensional. Either may be a saddle. One under which a bond of the slab has parted counts apart, as reacted. Reactions, alloying and defects weren't searched for. But for their difference, the energies are of the lower of flat and heaped, and a positive binding is a gain.", "known_errors": "This method missed our own marks against measurements. In r²SCAN+rVV10, dimers' binding on metals had a median error of 47% (0.09 eV; always guessing the measured median gives 34%), too strong in 6 of 14, with the right sign in 10 of 11 changes over 0.1 eV. Lone atoms' binding, nearly all on metals, had a median error of 26% (0.53 eV; always guessing the measured median gives 15%), too strong in 21 of 26, with the right sign in 48 of 62 changes over 0.1 eV. Whether the flat cluster of six is the lower gave the observed wetting in 50 of 59 pairs, and wrongly said 'wets' in 9 and 'does not wet' in 0, while guessing that metals alone are wetted gets 50. No nitride, silica or passivated face was among these. A search of twice the effort from another seed, on 25 random pairs of this sort, ended over 0.1 eV lower for 8 of 129 structures and as much higher for 1 (by at most 1.2 eV, or 11% of that one's binding against free atoms). It found 6 forms that the first hadn't, and missed 3. With a denser mesh (and a metal one layer thicker) or a wider sheet, the binding per atom of 12 clusters of four against free atoms moved by at most 0.09 eV (2%). Heaped less flat moved by at most 0.11 eV (10% of its mean size), but for one case whose new search missed the lowest heap, by 2.0 eV.", "doubts": ["Some of these results are doubtful; see the notes after them."], "energies_eV": {"heaped less flat, for the whole cluster (positive if flat is lower)": {"r²SCAN+rVV10": -0.95, "PBEsol": -1.14, "rev-vdW-DF2": -1.01, "HSE06+D3(BJ)": -0.94}, "binding per atom, against lone adatoms": {"r²SCAN+rVV10": 2.76, "HSE06+D3(BJ)": 2.69}, "binding of the last atom, against a lone adatom": {"r²SCAN+rVV10": 4.27}, "energy per atom over the bulk metal": {"r²SCAN+rVV10": 3.56, "PBEsol": 3.4, "rev-vdW-DF2": 3.26}, "binding per atom, against free atoms": {"r²SCAN+rVV10": 4.74, "PBEsol": 5.53, "rev-vdW-DF2": 5.0, "HSE06+D3(BJ)": 4.67}, "binding against two clusters, of 2 and 2 atoms": {"r²SCAN+rVV10": 6.01, "PBEsol": 6.46, "rev-vdW-DF2": 6.34, "HSE06+D3(BJ)": 5.56}}, "agreement_on_the_sign": {"heaped less flat, for the whole cluster (positive if flat is lower)": "all 4 methods agree", "binding per atom, against lone adatoms": "all 4 methods agree"}, "structures_in_r²SCAN+rVV10": {"surface_cell_ang": [[13.2, 0.0], [6.6, 11.43]], "flat": {"shape": "planar", "raised_atoms": 0, "distances_between_neighbours_ang": [2.43, 2.43, 2.43, 2.43, 2.71], "each_atom's_nearest_in_the_slab_ang": ["Se 2.64", "Se 2.70", "Se 2.64", "Se 2.75"], "heights_over_the_clean_slab's_highest_atom_but_H_ang": [2.61, 2.62, 2.61, 2.6], "largest_move_of_a_slab_atom_but_H_ang": 0.03, "bader_charge_e": 0.89, "atoms'_Hirshfeld_moments_muB": [0.1, 0.0, -0.1, 0.0], "moment_of_the_cell_muB": 0.0, "highest_filled_and_lowest_empty_level_on_the_mesh_from_the_vacuum_eV": [-4.12, -3.66], "binding_within_the_cluster_lifted_off_and_frozen_eV": 14.77, "binding_of_that_frozen_cluster_to_the_slab_eV": 3.25, "distance_to_its_periodic_image_ang": 9.9, "atoms_from_its_middle_ang": ["Ta -0.69 -1.17 0.00", "Ta -1.74 1.02 0.01", "Ta 0.68 1.17 0.00", "Ta 1.74 -1.02 -0.01"], "nearest_slab_atoms_ang": ["Se -0.73 -1.49 -2.62", "Se 0.92 1.36 -2.62", "Se -2.35 1.35 -2.60", "Se 2.55 -1.48 -2.60"]}, "heaped": {"shape": "three-dimensional", "raised_atoms": 2, "distances_between_neighbours_ang": [2.49, 2.55, 2.55, 2.58, 2.6, 2.6], "each_atom's_nearest_in_the_slab_ang": ["Se 3.77", "Se 2.57, Se 2.72, Se 2.91", "Se 2.57, Se 2.72, Se 2.91", "Se 4.13"], "heights_over_the_clean_slab's_highest_atom_but_H_ang": [3.77, 1.92, 1.92, 3.77], "largest_move_of_a_slab_atom_but_H_ang": 0.12, "bader_charge_e": 1.0, "atoms'_Hirshfeld_moments_muB": [0.0, -0.1, 0.1, 0.0], "moment_of_the_cell_muB": 0.0, "highest_filled_and_lowest_empty_level_on_the_mesh_from_the_vacuum_eV": [-3.72, -3.14], "binding_within_the_cluster_lifted_off_and_frozen_eV": 15.94, "binding_of_that_frozen_cluster_to_the_slab_eV": 3.03, "distance_to_its_periodic_image_ang": 10.6, "atoms_from_its_middle_ang": ["Ta 1.06 -0.61 0.92", "Ta 0.66 1.11 -0.92", "Ta -0.63 -1.13 -0.92", "Ta -1.09 0.63 0.93"], "nearest_slab_atoms_ang": ["Se 0.98 -0.56 -2.85", "Se -2.46 -0.46 -2.82", "Se -0.83 2.36 -2.82", "Se -0.78 -3.36 -2.80", "Se 2.52 2.35 -2.80"]}}, "states_in_HSE06+D3(BJ)": {"flat": {"moment_of_the_cell_muB": 0.0, "highest_filled_and_lowest_empty_level_on_the_mesh_from_the_vacuum_eV": [-4.05, -3.46]}, "heaped": {"moment_of_the_cell_muB": 0.0, "highest_filled_and_lowest_empty_level_on_the_mesh_from_the_vacuum_eV": [-3.81, -2.97]}, "clean slab": {"band_edges_from_the_vacuum_on_a_3x3_mesh_through_Gamma_eV": [-5.48, -3.44]}, "D3's_part_of_heaped_less_flat_which_can_jump_with_coordination_eV": 0.17}, "lone_adatom": {"binding_against_the_free_atom_eV": {"r²SCAN+rVV10": 1.98, "HSE06+D3(BJ)": 1.98}, "in_r²SCAN+rVV10": {"each_atom's_nearest_in_the_slab_ang": ["Se 2.52, Se 2.53, Se 2.53"], "heights_over_the_clean_slab's_highest_atom_but_H_ang": [1.6], "largest_move_of_a_slab_atom_but_H_ang": 0.12, "bader_charge_e": 0.72, "atoms'_Hirshfeld_moments_muB": [3.0], "moment_of_the_cell_muB": 5.0, "highest_filled_and_lowest_empty_level_on_the_mesh_from_the_vacuum_eV": [-4.27, -3.64]}}, "free_atom's_unpaired_electrons": {"r²SCAN+rVV10": 3.0, "PBEsol": 3.0, "rev-vdW-DF2": 3.0, "HSE06+D3(BJ)": 3.0}, "bulk_metal_cohesive_energy_eV": {"r²SCAN+rVV10": 8.31, "PBEsol": 8.93, "rev-vdW-DF2": 8.26}, "clean_slab_in_r²SCAN+rVV10": {"band_edges_from_the_vacuum_on_a_3x3_mesh_through_Gamma_eV": [-5.35, -3.64]}, "other_runs": "Those of the lone adatom, the clean slab and the other references are in this pair's record of two atoms, and each smaller cluster's in its own.", "notes_on_the_results": {"doubts": ["With 1 and 2 Ta a reacted structure lies lower in r²SCAN+rVV10, so the intact ones that the energies use are only metastable."]}, "run_times": ["relaxations with a learned potential, and not DFT, 5 runs (52 atoms): 1 to 20 s each on one shared H100.", "search for a cluster's structures on the learned potential PET-MAD-S v1.6.0 (52 atoms): 327 s on 8 vCPUs (AMD EPYC).", "search for a cluster's structures on the learned potential PET-OMat-S v1.0.0 (52 atoms): 320 s on 8 vCPUs (AMD EPYC).", "r²SCAN+rVV10 points of a first look at a cluster, in the DFT code, 12 runs (52 atoms): 191 to 911 s each on 8 vCPUs (AMD EPYC, Intel Xeon).", "r²SCAN+rVV10 points of a first look at a cluster (first steps chosen on PET-MAD-S v1.6.0, corrected to them), in the DFT code, 2 runs (52 atoms): 216 to 724 s each on 8 vCPUs (AMD EPYC, Intel Xeon).", "r²SCAN+rVV10 points of a first look at a cluster (first steps chosen on PET-OMat-S v1.0.0, corrected to them), in the DFT code, 2 runs (52 atoms): 405 to 483 s each on 8 vCPUs (AMD EPYC, Intel Xeon).", "r²SCAN+rVV10 points that relax a cluster, in the DFT code, 4 runs (52 atoms): 155 to 1,742 s each on 8 vCPUs (AMD EPYC, Intel Xeon).", "r²SCAN+rVV10 points that relax a cluster (first steps chosen on PET-OMat-S v1.0.0, corrected to them), in the DFT code (52 atoms): 228 s on 8 vCPUs (Intel Xeon).", "r²SCAN+rVV10 points that relax a cluster, with the search for lower states, in the DFT code, 2 runs (52 atoms): 1,627 to 2,509 s each on 16 vCPUs (Intel Xeon, Intel Xeon 6975P-C).", "r²SCAN+rVV10 points that relax a cluster, with the search for lower states (first steps chosen on PET-OMat-S v1.0.0, corrected to them), in the DFT code (52 atoms): 1,114 s on 16 vCPUs (Intel Xeon 6975P-C).", "PBEsol points that relax a cluster, with the search for lower states, in the DFT code (52 atoms): 397 s on 16 vCPUs (AMD EPYC).", "rev-vdW-DF2 points that relax a cluster, with the search for lower states, in the DFT code (52 atoms): 203 s on 16 vCPUs (AMD EPYC).", "HSE06+D3(BJ) single point of a cluster on its slab, with the search for lower states, in the DFT code, 2 runs (52 atoms): 2,635 to 4,349 s each on 32 vCPUs (AMD EPYC, AMD EPYC 9755).", "r²SCAN+rVV10 single points of a cluster lifted off its slab, with the search for lower states, in the DFT code, 2 runs (4 atoms): 109 to 144 s each on 8 vCPUs (AMD EPYC 9755).", "PBEsol points that relax a cluster, with the search for lower states (first steps chosen on PET-OMat-S v1.0.0, corrected to them), in the DFT code (52 atoms): 171 s on 16 vCPUs (AMD EPYC).", "rev-vdW-DF2 points that relax a cluster, with the search for lower states (first steps chosen on PET-OMat-S v1.0.0, corrected to them), in the DFT code (52 atoms): 206 s on 16 vCPUs (AMD EPYC)."]}